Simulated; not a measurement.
{"material": "Pnma GeS(001) on P4₃2₁2 ZnP₂(001)", "family": "junctions of semiconductors and insulators", "design": {"substrate": "ZnP2", "film": "GeS", "fit": 1}, "method": "One abrupt interface between two stoichiometric slabs in vacuum, at 0 K, with the film strained to the substrate. Indices are on the axes of each space group's standard setting. Each crystal was relaxed beforehand in r²SCAN+rVV10 in VASP. The learned potential PET-MAD ranked its faces and endings, and with D3 chose the arrangement, and but for magnetic metals and some other magnets set the film's thinning and inner displacements and each slab's far face, which DFT holds as they are. r²SCAN+rVV10 in our DFT code (PAW, 480 eV, dipole correction) relaxed up to 6 Å on each side of the interface, and the same atoms of each slab alone, for up to three pairs of endings. The values are those of the pair with the highest work of separation less the cost of its two cuts, which is the potential's less what the bare slabs gain in DFT. Band edges are those of the unstrained bulk crystals in HSE06, plus any spin–orbit shift from r²SCAN in VASP, lined up by the atoms' potentials in each slab's middle, and followed to the interface along any field there.", "check_against_measurements": {"summary": "The valence offsets were compared with published measurements on 103 pairs, whatever face was measured, and the conduction offsets on 40, many of them derived from measured gaps. They were 0.91 and 0.93 eV off (root mean square). Half of the valence offsets were within 0.38 eV, but 19 missed by over 1 eV, and the worst by 3.9 eV. Sorted afterwards, those with a face that is said to be made neutral by a partly filled plane, or with a warning of a field, did no better than predicting no change, and those with a gap of over 6 eV were about 1.2 eV off. The work and the dipole are unchecked. About a fifth of the library was added after this comparison: most of its magnets, ordered alloys and semimetals, every crystal of over 24 atoms, and those with Pr, Nd or a noble gas.", "properties": {"valence offset": {"bar": "missed, with a mean error in a change of 0.92 eV, against a bar of 0.35 and 1.76 for predicting no change", "least_change_taken_as_resolved": "0.95 eV"}, "conduction offset": {"bar": "missed, with a mean error in a change of 0.70 eV, against a bar of 0.35 and 1.42 for predicting no change", "least_change_taken_as_resolved": "0.95 eV"}}}, "warnings": ["Nothing tests how far the two crystals would react in time, or whether this interface could be grown. Other faces, endings or oxygen contents can give very different values."], "substrate": {"formula": "ZnP2", "space_group": "P4_32_12", "lattice_lengths_A": [5.037, 5.037, 18.366], "face": "(001)", "cells_in_the_ending": 1, "outer_planes_before_relaxing": "ZnP, P₂ at 1.4 Å, ZnP at 2.7 Å", "on_the_relaxed_bare_face": "each element's outermost atom lies at a depth of 0.0 Å for P and 0.4 Å for Zn", "hse06_gap_eV": 2.12, "r2scan_rvv10_gap_without_spin_orbit_coupling_eV": 1.59, "spin_orbit_coupling_included": true, "bare_ionisation_energy_eV": 5.39, "bare_electron_affinity_eV": 3.26}, "film": {"formula": "GeS", "space_group": "Pnma", "lattice_lengths_A": [10.519, 3.602, 4.409], "face": "(001)", "cells_in_the_ending": 1, "outer_planes_before_relaxing": "Ge, S₂ at 1.6 Å, Ge at 2.2 Å", "on_the_relaxed_bare_face": "each element's outermost atom lies at a depth of 0.0 Å for Ge and 1.2 Å for S", "note": "The lattice lengths are the unstrained crystal's, and the bare levels the strained film's.", "hse06_gap_eV": 1.69, "r2scan_rvv10_gap_without_spin_orbit_coupling_eV": 1.3, "spin_orbit_coupling_included": true, "bare_ionisation_energy_eV": 5.11, "bare_electron_affinity_eV": 3.42}, "fit": "2 cells of GeS(001) on 3 of ZnP₂(001), with [010] along [110], in 76.1 Å² and 152 atoms; the film is strained by +1.6% and −1.1% in the plane and +0.4% along its normal", "values": {"valence_offset_eV": 0.18, "conduction_offset_eV": -0.26, "work_of_separation_J_per_m2": 0.41, "shortest_distance_across_A": 2.38, "interface_dipole_eV": -0.11, "alignment": "straddling (type I), with the lower conduction edge in GeS and the higher valence edge in GeS"}, "standard_errors": {}, "definitions": {"valence_offset_eV": "The film's valence edge less the substrate's.", "conduction_offset_eV": "The film's conduction edge less the substrate's.", "work_of_separation_J_per_m2": "The energy to part the interface into two relaxed slabs, with the film still strained.", "shortest_distance_across_A": "The shortest distance between an atom of the substrate and one of the film.", "interface_dipole_eV": "How far joining raises the film's levels against the substrate's, from where a common vacuum level puts them."}, "search": ["the learned potential PET-MAD, with D3's dispersion, relaxed 32 placings, and has a work of separation of 0.42 J/m² for this one", "ZnP₂ ends, before relaxing and in one cell of its face, in ZnP, P₂ at 1.4 Å, ZnP at 2.7 Å", "GeS ends, before relaxing and in one cell of its face, in Ge, S₂ at 1.6 Å, Ge at 2.2 Å"], "other_endings": [], "bonding": "shortest distance across 2.38 Å (Ge–Zn, the film's atom first); contacts within 1.17 times their covalent radii and 0.7 Å of both atoms' shortest: Ge–Zn 2.6 per nm² at 2.38–2.64 Å, Ge–P 1.3 per nm² at 2.43 Å, S–Zn 1.3 per nm² at 2.52 Å", "structure": {"cell_A": [[5.037, 5.037, 0.0], [-10.073, 5.037, 0.0], [0.0, 0.0, 53.76]], "symbols": "Zn P P P P Zn Zn P P P P Zn Zn P P P P Zn Zn P P P P Zn Zn P P P P Zn Zn P P P P Zn Zn P P P P Zn Zn P P P P Zn Zn P P P P Zn Zn P P P P Zn Zn P P P P Zn Zn P P P P Zn Ge S S Ge Ge S S Ge Ge S S Ge Ge S S Ge Ge S S Ge Ge S S Ge Ge S S Ge Ge S S Ge Ge S S Ge Ge S S Ge Ge S S Ge Ge S S Ge Ge S S Ge Ge S S Ge Ge S S Ge Ge S S Ge Ge S S Ge Ge S S Ge Ge S S Ge Ge S S Ge", "substrate_atoms": 72, "positions_from_the_learned_potential_A": [[-8.04, 4.4, 6.95], [-1.41, 6.05, 6.54], [-2.4, 7.43, 7.89], [-5.0, 5.07, 7.94], [-4.07, 6.63, 9.14], [-5.73, 3.27, 9.28], [-3.29, 5.72, 11.14], [-6.64, 4.04, 11.29], [-5.08, 4.94, 12.48], [-2.48, 7.46, 12.52], [-0.91, 6.56, 13.71], [-4.26, 8.24, 13.87], [-1.84, 5.81, 15.73], [-3.52, 9.16, 15.88], [-2.61, 7.6, 17.08], [-5.13, 5.0, 17.11], [-6.03, 3.44, 18.33], [-4.37, 6.78, 18.43], [-6.8, 4.38, 20.35], [-3.49, 6.04, 20.44], [-5.0, 5.18, 21.73], [-2.68, 7.7, 21.67], [-4.04, 8.66, 23.05], [-0.83, 6.81, 22.68], [2.03, 4.4, 6.95], [-6.44, 6.05, 6.54], [-7.44, 7.43, 7.89], [0.03, 0.04, 7.94], [0.97, 1.59, 9.14], [-5.73, 8.3, 9.28], [-8.33, 5.72, 11.14], [3.43, 4.04, 11.29], [-5.08, 9.98, 12.48], [-7.51, 7.46, 12.52], [-5.95, 6.56, 13.71], [0.77, 3.2, 13.87], [-6.87, 5.81, 15.73], [1.52, 4.12, 15.88], [2.42, 2.56, 17.08], [4.94, 5.0, 17.11], [-6.03, 8.45, 18.31], [0.71, 1.73, 18.5], [3.33, 4.23, 20.39], [-8.48, 6.06, 20.56], [0.01, 0.06, 21.74], [2.48, 2.59, 21.89], [0.93, 3.63, 23.03], [-5.68, 6.91, 23.26], [-3.0, 4.4, 6.95], [-1.41, 1.01, 6.54], [-2.4, 2.39, 7.89], [0.03, 5.07, 7.94], [0.97, 6.63, 9.14], [-0.7, 3.27, 9.28], [1.74, 5.72, 11.14], [-1.61, 4.04, 11.29], [-0.04, 4.94, 12.48], [-2.48, 2.42, 12.52], [-0.91, 1.52, 13.71], [-4.26, 3.2, 13.87], [3.2, 5.81, 15.73], [-3.52, 4.12, 15.88], [-2.61, 2.56, 17.08], [-0.1, 5.0, 17.11], [-0.98, 3.42, 18.28], [0.67, 6.78, 18.42], [-1.8, 4.39, 20.21], [1.62, 5.9, 20.33], [0.05, 5.03, 21.53], [-2.6, 2.58, 21.44], [-4.14, 3.4, 22.72], [-0.77, 1.99, 22.87], [2.66, 2.77, 47.22], [-5.45, 8.36, 45.94], [-1.34, 1.72, 45.95], [-3.73, 6.63, 45.46], [0.13, 2.77, 44.34], [-5.18, 5.57, 43.87], [-1.55, 4.45, 43.78], [-6.86, 7.25, 43.13], [-3.04, 3.42, 42.18], [-5.35, 8.26, 41.55], [-1.37, 1.76, 41.46], [-3.68, 6.58, 40.9], [0.1, 2.8, 39.85], [-5.15, 5.53, 39.29], [-1.58, 4.49, 39.24], [-6.83, 7.22, 38.68], [-3.06, 3.45, 37.64], [-5.36, 8.27, 37.08], [-1.37, 1.76, 37.03], [-3.68, 6.58, 36.47], [0.1, 2.8, 35.43], [-5.15, 5.53, 34.87], [-1.58, 4.49, 34.81], [-6.83, 7.22, 34.26], [-3.06, 3.45, 33.21], [-5.36, 8.27, 32.66], [-1.37, 1.76, 32.6], [-3.68, 6.58, 32.04], [0.1, 2.8, 31.0], [-5.15, 5.53, 30.43], [-1.57, 4.48, 30.39], [-6.82, 7.22, 29.74], [-3.08, 3.45, 28.79], [-5.39, 8.33, 28.12], [-1.37, 1.74, 28.12], [-3.93, 6.58, 27.28], [0.15, 2.78, 26.57], [-5.42, 5.91, 25.51], [-1.71, 4.5, 26.04], [-2.56, 2.9, 24.49], [0.14, 0.25, 47.22], [-7.97, 5.84, 45.94], [1.18, 4.24, 45.95], [-6.25, 4.11, 45.46], [2.65, 5.29, 44.34], [-2.66, 8.09, 43.87], [0.97, 6.97, 43.78], [-9.38, 4.73, 43.13], [-0.52, 5.94, 42.18], [-7.87, 5.74, 41.55], [1.15, 4.28, 41.46], [-6.2, 4.06, 40.9], [2.62, 5.31, 39.85], [-2.63, 8.05, 39.29], [0.94, 7.01, 39.24], [-9.35, 4.7, 38.68], [-0.54, 5.96, 37.64], [-7.88, 5.75, 37.08], [1.15, 4.28, 37.03], [-6.2, 4.06, 36.47], [2.62, 5.31, 35.43], [-2.63, 8.05, 34.87], [0.94, 7.01, 34.81], [-9.35, 4.7, 34.26], [-0.54, 5.96, 33.21], [-7.88, 5.75, 32.66], [1.15, 4.28, 32.6], [-6.2, 4.06, 32.04], [2.62, 5.31, 31.0], [-2.62, 8.04, 30.4], [0.94, 6.98, 30.39], [-9.32, 4.68, 29.75], [-0.55, 5.96, 28.81], [-7.92, 5.78, 28.1], [1.14, 4.25, 28.16], [-6.13, 4.37, 27.27], [2.66, 5.21, 26.58], [-2.55, 8.03, 25.93], [0.95, 7.02, 26.08], [-1.06, 6.48, 25.01]], "relaxed_positions_A": [[-8.04, 4.4, 6.95], [-1.41, 6.05, 6.54], [-2.4, 7.43, 7.89], [-5.0, 5.07, 7.94], [-4.07, 6.63, 9.14], [-5.73, 3.27, 9.28], [-3.29, 5.72, 11.14], [-6.64, 4.04, 11.29], [-5.08, 4.94, 12.48], [-2.48, 7.46, 12.52], [-0.91, 6.56, 13.71], [-4.26, 8.24, 13.87], [-1.84, 5.81, 15.73], [-3.52, 9.16, 15.88], [-2.61, 7.6, 17.08], [-5.13, 5.0, 17.11], [-6.04, 3.44, 18.33], [-4.37, 6.78, 18.44], [-6.8, 4.4, 20.36], [-3.48, 6.07, 20.48], [-4.99, 5.18, 21.76], [-2.66, 7.73, 21.7], [-4.01, 8.7, 23.09], [-0.8, 6.83, 22.71], [2.03, 4.4, 6.95], [-6.44, 6.05, 6.54], [-7.44, 7.43, 7.89], [0.03, 0.04, 7.94], [0.97, 1.59, 9.14], [-5.73, 8.3, 9.28], [-8.33, 5.72, 11.14], [3.43, 4.04, 11.29], [-5.08, 9.98, 12.48], [-7.51, 7.46, 12.52], [-5.95, 6.56, 13.71], [0.77, 3.2, 13.87], [-6.87, 5.81, 15.73], [1.52, 4.12, 15.88], [2.42, 2.56, 17.08], [4.94, 5.0, 17.11], [-6.03, 8.46, 18.32], [0.71, 1.73, 18.5], [3.34, 4.25, 20.4], [-8.47, 6.09, 20.58], [0.04, 0.07, 21.75], [2.49, 2.61, 21.93], [0.96, 3.66, 23.07], [-5.65, 6.94, 23.27], [-3.0, 4.4, 6.95], [-1.41, 1.01, 6.54], [-2.4, 2.39, 7.89], [0.03, 5.07, 7.94], [0.97, 6.63, 9.14], [-0.7, 3.27, 9.28], [1.74, 5.72, 11.14], [-1.61, 4.04, 11.29], [-0.04, 4.94, 12.48], [-2.48, 2.42, 12.52], [-0.91, 1.52, 13.71], [-4.26, 3.2, 13.87], [3.2, 5.81, 15.73], [-3.52, 4.12, 15.88], [-2.61, 2.56, 17.08], [-0.1, 5.0, 17.11], [-0.99, 3.42, 18.29], [0.67, 6.78, 18.43], [-1.79, 4.41, 20.22], [1.63, 5.91, 20.35], [0.06, 5.03, 21.57], [-2.58, 2.58, 21.46], [-4.1, 3.41, 22.76], [-0.73, 2.0, 22.86], [2.64, 2.79, 47.18], [-5.47, 8.37, 45.9], [-1.35, 1.73, 45.91], [-3.75, 6.65, 45.42], [0.11, 2.78, 44.3], [-5.2, 5.58, 43.83], [-1.57, 4.47, 43.74], [-6.88, 7.26, 43.09], [-3.05, 3.43, 42.14], [-5.37, 8.27, 41.51], [-1.39, 1.77, 41.42], [-3.7, 6.59, 40.86], [0.08, 2.81, 39.81], [-5.17, 5.54, 39.25], [-1.6, 4.5, 39.2], [-6.85, 7.23, 38.64], [-3.07, 3.46, 37.6], [-5.38, 8.28, 37.04], [-1.39, 1.77, 36.99], [-3.7, 6.59, 36.43], [0.08, 2.81, 35.39], [-5.17, 5.54, 34.83], [-1.6, 4.5, 34.77], [-6.85, 7.23, 34.22], [-3.07, 3.46, 33.17], [-5.38, 8.28, 32.62], [-1.39, 1.77, 32.56], [-3.7, 6.59, 32.0], [0.08, 2.81, 30.96], [-5.17, 5.54, 30.4], [-1.6, 4.49, 30.38], [-6.83, 7.21, 29.69], [-3.12, 3.48, 28.78], [-5.38, 8.32, 28.09], [-1.39, 1.75, 28.15], [-3.92, 6.54, 27.3], [0.1, 2.8, 26.58], [-5.37, 5.86, 25.53], [-1.75, 4.52, 26.1], [-2.56, 2.87, 24.55], [0.12, 0.27, 47.18], [-7.99, 5.85, 45.9], [1.16, 4.25, 45.91], [-6.27, 4.13, 45.42], [2.63, 5.3, 44.3], [-2.68, 8.1, 43.83], [0.95, 6.98, 43.74], [-9.4, 4.74, 43.09], [-0.54, 5.95, 42.14], [-7.89, 5.75, 41.51], [1.13, 4.29, 41.42], [-6.22, 4.07, 40.86], [2.6, 5.33, 39.81], [-2.65, 8.06, 39.25], [0.92, 7.02, 39.2], [-9.37, 4.72, 38.64], [-0.56, 5.98, 37.6], [-7.9, 5.76, 37.04], [1.13, 4.29, 36.99], [-6.22, 4.07, 36.43], [2.6, 5.33, 35.39], [-2.65, 8.06, 34.83], [0.92, 7.02, 34.77], [-9.37, 4.72, 34.22], [-0.56, 5.98, 33.17], [-7.9, 5.76, 32.62], [1.13, 4.29, 32.56], [-6.22, 4.07, 32.0], [2.6, 5.33, 30.96], [-2.63, 8.05, 30.37], [0.91, 7.0, 30.37], [-9.32, 4.69, 29.72], [-0.56, 5.96, 28.8], [-7.92, 5.77, 28.07], [1.12, 4.25, 28.19], [-6.12, 4.34, 27.27], [2.61, 5.24, 26.6], [-2.55, 8.0, 25.93], [0.91, 7.05, 26.15], [-1.05, 6.44, 25.04]], "largest_force_eV_per_A": 0.026}, "run_times": ["structure search with the learned potential PET-MAD and D3 (152 atoms): 453 s on 16 vCPUs (Intel Xeon).", "r²SCAN+rVV10 potentials and edges of a bulk crystal in our DFT code, 2 runs (8 to 24 atoms): 6 to 7 s each on 16 vCPUs (AMD EPYC, Intel Xeon).", "HSE06 band edges of a bulk crystal in our DFT code (24 atoms): 18 s on 60 vCPUs (AMD EPYC).", "HSE06 band edges of a bulk crystal in our DFT code (8 atoms): 6 s on 16 vCPUs (AMD EPYC).", "r²SCAN+rVV10 relaxation of a slab in our DFT code, 3 runs (72 to 152 atoms): 120 to 577 s each on 16 vCPUs (Intel Xeon).", "r²SCAN+rVV10 single point of a slab in our DFT code, 3 runs (72 to 152 atoms): 39 to 128 s each on 16 vCPUs (AMD EPYC, Intel Xeon)."]}